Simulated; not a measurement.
{"subject": "a clean grain boundary", "material": "TiC (rock salt)", "boundary": "Σ9 (111)/(-1-15)[1-10] asymmetric tilt boundary", "method": "Plane-wave PAW DFT in our DFT code, at 0 K, without vibrations or spin–orbit coupling. The cell is a periodic bicrystal of 74 atoms, with two equivalent boundaries about 16 Å apart. r²SCAN relaxed its atoms (to 0.01 eV/Å, from a shaken start in place of the program's test for saddles) and its third vector, with the other two held at r²SCAN's bulk lattice. The boundary's energy is the bicrystal's excess over the perfect crystal, on the same k-points in the plane. The work of separation is the energy to part one boundary into two faces in the same repeat, so it has no plastic work and no larger reconstruction. The faces are as the cut leaves them, and may keep part of the boundary. r²SCAN relaxed the faces on a coarser mesh, and their energy is on the bicrystal's. The values in PBEsol and RPBE are single points on r²SCAN's structures, scaled evenly to each method's own bulk volume. The bicrystal's mesh has 138 k-points, a Gaussian smearing of 0.15 eV is extrapolated to none, and the smooth cutoff's middle is 450 eV in r²SCAN, 450 eV in PBEsol and 450 eV in RPBE. The search for lower electronic states was on for these energies.", "search": "Potentials only proposed the structures. 1,206 trials, many with annealing, varied the grains' slide and the boundary's number of atoms, in repeats of up to 2 coincidence cells, at the crystal's own composition. Most ran on the learned potential NEP89, and the learned potential PET-MAD ranked the best. The first two searches, which were independent, ended on the same energy. r²SCAN relaxed 4 candidates, and this is the lowest that ended soundly, or the simplest within 0.003 J/m² plus 0.7% of it. The cut is the weakest that the potential found among 43 flat and wavy ones.", "lab_check": "Our energies of conducting compounds' boundaries have no lab check, as we found no usable measurement.", "our_tests": "These are of samples from all our crystals. Of 62 boundaries searched again, about three times as long and from other seeds, 4 fell by 3 to 5% in energy and no other by over 1%. In 30, grains 1.7 times as thick changed the energy by 1.3% on average (at most 6.5%), and the excess volume by 0.03 Å (10% of its mean). Relaxing 13 again, with no symmetry and the program's own tolerances and test for saddles, left 12 within 0.5%, while one grain of the other transformed. On six, VASP's r²SCAN was within 3% of our DFT code's in the work of separation, and in the energy within 4%, or 0.003 J/m² for a twin of 0.02.", "doubts": ["Its work of separation is an upper bound, as a larger repeat or a further search may find a weaker cut."], "geometry": {"disorientation_deg": 38.9, "lower_grain's_directions": {"x": "[1-10]", "y": "[11-2]"}, "r²SCAN_lattice_constants_A": [4.328, 4.328, 4.328], "in_series": ["the misorientation of the (114) twin, on other planes through [1-10], at 35.3° (the plane's inclination to (114))"]}, "boundary_energy_J_m2": {"r²SCAN": 2.198, "PBEsol": 2.156, "RPBE": 1.877}, "work_of_separation_J_m2": {"r²SCAN": 3.81, "PBEsol": 4.16, "RPBE": 3.18}, "agreement": "The methods agree on the sign of the boundary's energy, and span 15% of r²SCAN's value. The methods agree on the sign of the work of separation, and span 26% of r²SCAN's value.", "r²SCAN_plain_faces": {"about": "r²SCAN relaxed the perfect crystal's slab, 14 Å thick or more and in its smallest repeat, at the flat cut on this plane that the potential found weakest. Where the grains' planes differ, it's the mean of their two slabs. They weren't rebuilt, and here lie well above the faces that the boundary's own cut leaves. The work to those faces is the work of that cleaving less the boundary's energy.", "work_of_cleaving_the_perfect_crystal_J_m2": 8.97, "work_of_separation_to_those_faces_J_m2": 6.77}, "r²SCAN_form": {"about": "A bond joins unlike atoms within 2.7 Å, so any between like atoms go uncounted. An atom is disturbed if its nearest shells, of twelve or more atoms, lie, as a root mean square, over a tenth of the shortest bond from their places in either grain. A hole's radius is the distance from its middle to the nearest nucleus. Counts are for one boundary.", "excess_volume_A3_per_A2": 0.18, "repeat_in_coincidence_cells": 1, "repeat's_area_A2": 24.3, "the_boundary's_plane_is": "no mirror or glide plane", "disturbed_atoms_per_nm2": 49.3, "net_bonds_missing_per_nm2": 8.2, "bonds_cut_in_separation_per_nm2": 28.8, "shortest_distances_A": {"bicrystal": {"C–C": 1.39, "C–Ti": 1.98, "Ti–Ti": 2.82}, "bulk": {"C–C": 3.06, "C–Ti": 2.16, "Ti–Ti": 3.06}}, "roomiest_hole's_radius_A": {"bicrystal": 2.06, "bulk": 1.87}}, "r²SCAN_sites": {"about": "The 12 most disturbed of the boundary's unlike sites, and then the bulk's.", "columns": ["element", "height_over_the_boundary_A", "in_each_repeat", "bonds", "shortest_bond_A", "mean_bond_A", "voronoi_volume_A3", "bader_charge_e"], "rows": [["C", -0.03, 1, 5, 2.29, 2.34, 10.5, -1.06], ["Ti", 0.58, 1, 5, 1.98, 2.07, 10.2, 1.61], ["C", -0.34, 1, 6, 2.1, 2.2, 10.7, -1.79], ["Ti", 1.18, 1, 7, 2.11, 2.2, 10.3, 1.69], ["C", 0.73, 1, 6, 2.09, 2.2, 10.6, -1.81], ["Ti", -1.63, 1, 5, 2.02, 2.16, 11.7, 1.69], ["C", 1.31, 1, 5, 2.22, 2.26, 9.6, -1.21], ["Ti", -1.68, 1, 5, 2.05, 2.19, 11.9, 1.58], ["Ti", 2.01, 1, 6, 2.09, 2.22, 10.8, 1.77], ["C", -2.71, 1, 6, 2.1, 2.17, 10.2, -1.89], ["Ti", -1.54, 1, 6, 2.1, 2.2, 10.5, 1.78], ["C", -2.78, 1, 6, 2.05, 2.15, 9.9, -1.86], ["Ti", "bulk", null, 6, 2.16, 2.16, 10.1, 1.79], ["C", "bulk", null, 6, 2.16, 2.16, 10.1, -1.79]]}, "r²SCAN_other_forms": [{"repeat_in_coincidence_cells": 1, "boundary_energy_J_m2": 2.296, "excess_volume_A3_per_A2": 0.18}, {"repeat_in_coincidence_cells": 2, "boundary_energy_J_m2": 2.32, "excess_volume_A3_per_A2": 0.27}], "r²SCAN_structure": {"about": "The relaxed bicrystal, in Cartesian Å. One boundary lies at z = 15.59, and the other at about 0.", "cell": [[3.06, 0.0, 0.0], [1.53, 7.95, 0.0], [-1.53, -0.673, 31.183]], "atoms": ["C 2.30 6.85 0.06", "C 0.77 4.04 0.37", "Ti 2.30 4.84 1.56", "Ti 3.83 7.44 1.66", "Ti 0.77 2.27 1.71", "C 0.77 0.43 2.74", "C 3.83 5.77 2.80", "C 2.30 3.09 2.81", "Ti 2.30 6.60 4.10", "Ti 2.30 1.32 4.12", "Ti 0.77 3.99 4.12", "C 2.30 4.86 5.30", "C 3.83 7.52 5.31", "C 0.77 2.20 5.31", "Ti 0.77 0.44 6.57", "Ti 2.30 3.09 6.58", "Ti 3.83 5.75 6.58", "C 2.30 6.62 7.80", "C 0.77 3.98 7.81", "C 2.30 1.33 7.81", "Ti 0.77 2.20 9.03", "Ti 2.30 4.86 9.04", "Ti 3.83 7.52 9.05", "C 0.77 5.75 10.31", "C 0.77 0.43 10.31", "C 2.30 3.09 10.31", "Ti 0.77 3.96 11.50", "Ti 2.30 6.63 11.50", "Ti 2.30 1.35 11.52", "C 2.30 4.86 12.81", "C 0.77 2.18 12.82", "C 3.83 7.52 12.88", "Ti 0.77 5.68 13.91", "Ti 0.77 0.51 13.96", "Ti 2.30 3.11 14.06", "C 0.77 3.91 15.25", "C 2.30 1.10 15.56", "Ti 2.30 5.01 16.18", "C 0.77 6.42 16.32", "Ti 0.77 -0.15 16.77", "C 2.30 1.46 16.90", "Ti 0.77 2.91 17.60", "C 2.30 4.33 18.04", "Ti 0.77 5.86 18.51", "C 2.30 7.32 18.83", "Ti 2.30 0.82 19.25", "C 0.77 2.31 19.60", "Ti 2.30 3.77 20.11", "C 0.77 5.25 20.50", "Ti 2.30 6.74 20.93", "C -0.77 0.26 21.30", "Ti 0.77 1.72 21.74", "C 2.30 3.19 22.15", "Ti 0.77 4.67 22.58", "C 2.30 6.14 22.99", "Ti -0.77 -0.34 23.40", "C 0.77 1.13 23.81", "Ti 2.30 2.61 24.22", "C 0.77 4.09 24.65", "Ti 2.30 5.55 25.06", "C 0.77 7.02 25.50", "Ti 0.77 0.54 25.87", "C -0.77 2.02 26.30", "Ti 0.77 3.51 26.70", "C 2.30 4.97 27.21", "Ti 0.77 6.46 27.55", "C 0.77 -0.05 27.97", "Ti -0.77 1.42 28.29", "C 0.77 2.95 28.76", "Ti 2.30 4.36 29.20", "C 0.77 5.82 29.90", "Ti 0.77 -0.52 30.03", "C -0.77 0.85 30.48", "Ti 0.77 2.27 30.63"]}, "notes_on_the_results": {"doubts": ["In r²SCAN, PBEsol and RPBE the cleaved cell is spin-polarised."]}, "run_times": ["search for the boundary's low forms, on the learned potential NEP89 (in LAMMPS) and the learned potential PET-MAD, 2 runs: 667 to 737 s each on 16 vCPUs (AMD EPYC).", "r²SCAN relaxation of the bulk, in our DFT code (2 atoms): 14 s on 16 vCPUs (AMD EPYC).", "r²SCAN relaxation of one form of the boundary, with single points of it and of the perfect crystal, in our DFT code, 3 runs (70 to 74 atoms): 291 to 613 s each on 16 vCPUs (Intel Xeon 6975P-C, Intel Xeon Platinum 8488C).", "r²SCAN relaxation of one form of the boundary, with single points of it and of the perfect crystal, in our DFT code (148 atoms): 317 s on 32 vCPUs (Intel Xeon).", "r²SCAN single points of the bicrystal and the perfect crystal, in our DFT code (74 atoms): 4,057 s on 16 vCPUs (Intel Xeon).", "search for the weakest cut, on the learned potential PET-MAD (74 atoms): 67 s on 16 vCPUs (AMD EPYC).", "r²SCAN relaxation and single point of the cleaved cell, in our DFT code (74 atoms): 7,204 s on 16 vCPUs (Intel Xeon 6975P-C).", "PBEsol relaxation of the bulk, in our DFT code (2 atoms): 14 s on 16 vCPUs (AMD EPYC).", "PBEsol single points of the bicrystal and the perfect crystal, in our DFT code (74 atoms): 65 s on one H100.", "PBEsol single point of the cleaved cell, in our DFT code (74 atoms): 50 s on one H100.", "RPBE relaxation of the bulk, in our DFT code (2 atoms): 12 s on 16 vCPUs (AMD EPYC).", "RPBE single points of the bicrystal and the perfect crystal, in our DFT code (74 atoms): 62 s on one H100.", "RPBE single point of the cleaved cell, in our DFT code (74 atoms): 39 s on one H100.", "r²SCAN single points of the bicrystal and the perfect crystal, in our DFT code, 2 runs (70 to 148 atoms): 72 to 106 s each on one H100.", "search for the perfect crystal's weakest flat cut, on the learned potential PET-MAD (12 atoms): 22 s on 8 vCPUs (Intel Xeon).", "r²SCAN relaxation and single point of the cleaved cell, in our DFT code (12 atoms): 416 s on 8 vCPUs (Intel Xeon).", "r²SCAN relaxation and single point of the cleaved cell, in our DFT code (34 atoms): 49 s on one H100."]}